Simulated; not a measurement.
{"material": "amorphous Si₇₂Y₂₈ oxide", "family": "silicate, aluminate and oxynitride glasses", "design": {"Al": 0, "Mg": 0, "Sr": 0, "La": 0, "Y": 28, "Sc": 0, "Ta": 0, "Ti": 0, "nitrogen": 0}, "nominal_atomic_percent": {"Si": 25.18, "Y": 9.79, "O": 65.03}, "method": "One small cell of this glass, which a learned potential quenched from the melt. r²SCAN in the DFT code relaxed the atoms without spin, in a cell whose volume the potential had set, and HSE06 was run on the result. A gap lies between a cell's highest filled and lowest empty levels at Γ, so tail and defect states count. The formation energy is from the elements' crystals and O₂ and N₂ molecules, with no correction. The quench is many orders of magnitude faster than any real melt's, and the glass has no hydrogen or pores, so a deposited film may be denser or lighter. This composition may crystallise or unmix when it is really melted.", "check_against_measurements": "None of these values has been checked against measurements.", "atoms_in_the_cell": {"O": 52, "Si": 20, "Y": 8}, "shows_crystalline_order": false, "formation_energy_ev_per_atom": -3.151, "r2scan_gap_ev": 5.008, "hse06_gap_ev": 6.125, "relaxation": {"converged": true, "steps": 6, "energy_change_ev": -0.079, "largest_force_left_ev_per_angstrom": 0.039}, "structure_from_the_learned_potential": {"cubic_cell_side_angstrom": 10.485, "positions_angstrom": {"O": [[9.869, 6.41, 7.622], [7.121, 1.854, 7.589], [6.274, 9.671, 1.45], [9.008, 1.595, 0.093], [8.959, 1.514, 5.807], [4.926, 6.327, 8.104], [2.352, 2.308, 7.465], [7.513, 6.532, 8.33], [1.315, 1.189, 4.254], [0.241, 9.84, 5.621], [3.281, 3.034, 0.453], [1.318, 4.709, 0.885], [5.817, 8.122, 9.684], [9.771, 1.991, 8.121], [4.671, 1.175, 7.827], [2.417, 3.42, 2.898], [6.214, 9.888, 6.738], [6.19, 5.654, 10.465], [2.453, 6.035, 2.908], [2.363, 0.959, 1.922], [8.499, 4.072, 7.303], [1.113, 8.377, 8.204], [2.324, 4.448, 8.924], [1.449, 4.733, 6.48], [1.708, 8.666, 0.282], [8.13, 9.668, 4.825], [4.013, 4.261, 6.835], [8.823, 9.754, 7.34], [2.684, 0.001, 8.927], [5.889, 0.567, 4.386], [9.035, 5.077, 9.818], [2.744, 0.067, 6.316], [0.33, 7.233, 4.455], [0.161, 10.376, 9.505], [8.146, 0.985, 2.515], [8.5, 5.876, 4.713], [6.378, 5.458, 3.157], [3.877, 8.151, 2.257], [4.668, 1.923, 2.426], [9.118, 7.049, 2.425], [8.074, 3.406, 1.847], [10.477, 2.154, 2.205], [8.213, 8.76, 0.112], [5.763, 8.556, 4.32], [0.062, 4.931, 3.181], [7.122, 3.597, 4.948], [6.529, 0.053, 9.356], [2.483, 9.376, 4.076], [0.964, 2.417, 10.027], [0.13, 9.976, 2.471], [5.916, 5.832, 5.664], [3.526, 6.699, 5.826]], "Si": [[6.082, 6.598, 9.189], [6.469, 9.744, 5.147], [1.555, 4.761, 2.51], [8.558, 2.433, 7.143], [9.207, 10.364, 5.924], [1.55, 9.423, 9.381], [7.036, 5.158, 4.648], [8.96, 2.075, 1.632], [1.932, 3.683, 10.27], [6.161, 0.594, 7.873], [4.586, 5.771, 6.642], [0.894, 0.906, 2.707], [2.485, 3.922, 7.365], [9.754, 6.269, 3.744], [6.652, 9.303, 10.401], [3.223, 2.386, 1.928], [8.777, 5.381, 8.262], [10.249, 1.482, 9.546], [3.11, 0.904, 7.646], [1.714, 10.344, 5.106]], "Y": [[8.453, 9.292, 2.373], [1.246, 6.849, 6.441], [6.602, 2.35, 3.36], [7.913, 5.441, 1.17], [4.525, 10.048, 2.842], [1.703, 8.134, 2.354], [9.366, 8.322, 8.703], [4.522, 6.757, 3.711]]}}, "structure_relaxed_by_dft": {"cubic_cell_side_angstrom": 10.485, "positions_angstrom": {"O": [[9.89, 6.4, 7.628], [7.116, 1.871, 7.593], [6.272, 9.66, 1.446], [8.999, 1.569, 0.099], [8.947, 1.514, 5.811], [4.934, 6.301, 8.127], [2.341, 2.304, 7.497], [7.536, 6.532, 8.336], [1.286, 1.216, 4.258], [0.218, 9.847, 5.605], [3.261, 3.019, 0.428], [1.331, 4.729, 0.886], [5.846, 8.14, 9.657], [9.756, 1.993, 8.118], [4.673, 1.183, 7.784], [2.43, 3.428, 2.885], [6.23, 9.895, 6.742], [6.219, 5.691, 0.001], [2.452, 6.032, 2.935], [2.354, 0.951, 1.922], [8.512, 4.078, 7.297], [1.123, 8.399, 8.187], [2.31, 4.472, 8.908], [1.459, 4.7, 6.462], [1.693, 8.668, 0.272], [8.124, 9.664, 4.826], [4.023, 4.25, 6.846], [8.808, 9.772, 7.352], [2.722, 10.478, 8.941], [5.892, 0.573, 4.394], [9.059, 5.063, 9.811], [2.705, 0.073, 6.32], [0.34, 7.212, 4.465], [0.186, 10.394, 9.495], [8.157, 0.966, 2.538], [8.509, 5.84, 4.722], [6.372, 5.457, 3.176], [3.87, 8.148, 2.27], [4.654, 1.926, 2.409], [9.091, 7.05, 2.448], [8.056, 3.369, 1.862], [10.472, 2.152, 2.185], [8.227, 8.807, 0.106], [5.744, 8.563, 4.326], [0.048, 4.947, 3.139], [7.098, 3.587, 4.948], [6.516, 0.079, 9.367], [2.464, 9.397, 4.068], [0.935, 2.449, 10.026], [0.141, 9.972, 2.468], [5.922, 5.827, 5.674], [3.528, 6.673, 5.846]], "Si": [[6.103, 6.607, 9.192], [6.464, 9.749, 5.15], [1.559, 4.765, 2.511], [8.552, 2.444, 7.14], [9.195, 10.369, 5.932], [1.562, 9.43, 9.373], [7.032, 5.145, 4.656], [8.95, 2.049, 1.635], [1.927, 3.702, 10.257], [6.168, 0.601, 7.875], [4.6, 5.757, 6.656], [0.888, 0.914, 2.708], [2.497, 3.915, 7.364], [9.746, 6.268, 3.754], [6.661, 9.317, 10.396], [3.213, 2.38, 1.906], [8.791, 5.38, 8.261], [10.236, 1.485, 9.541], [3.11, 0.898, 7.651], [1.682, 10.365, 5.096]], "Y": [[8.468, 9.285, 2.354], [1.267, 6.814, 6.447], [6.59, 2.354, 3.355], [7.947, 5.404, 1.154], [4.52, 10.051, 2.853], [1.717, 8.119, 2.352], [9.386, 8.324, 8.693], [4.52, 6.736, 3.718]]}}, "run_times": ["a learned potential's quench at 7 K/ps in LAMMPS, 4 melts to a run, 4 runs (398 to 403 atoms): 2,765 to 2,810 s each on 4 vCPUs (AMD EPYC).", "a learned potential's quench of 6 small cells in LAMMPS (80 atoms): 167 s on 4 vCPUs (AMD EPYC).", "r²SCAN relaxation, 6 runs (80 atoms): 29 to 70 s each on 16 vCPUs (Intel Xeon).", "r²SCAN single point, 6 runs (80 atoms): 7 to 16 s each on 16 vCPUs (Intel Xeon).", "HSE06 single point, 6 runs (80 atoms): 14 to 29 s each on 16 vCPUs (Intel Xeon)."]}